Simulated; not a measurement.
{"formula": "Lu3O4Br", "space_group": "Cmcm", "property": "Bader charges", "method": {"name": "r²SCAN, with Bader's analysis of the density", "program": "our DFT code", "known_error": "In our tests on over 100 crystals, our DFT code's and VASP's mean charges of an element differed by 0.01 e in the median, and by about 0.3 e at most, in perchlorates, where our DFT code's match a calculation with all the electrons."}, "notes": ["A Bader charge is not an oxidation state: in a salt it's usually smaller, and in an alloy it also counts how the atoms share the space.", "Our own script averages the atoms' charges, and gives any maximum of the density on a bond between two like atoms of a non-metal or metalloid to those atoms.", "The remaining notes are on the crystal's structure and ground state.", "The gap in r²SCAN is typically 20 to 30% too narrow, by our tests."], "values": {"mean_charges_e": {"Lu": 2.17, "O": -1.43, "Br": -0.8}, "mean_basin_volumes_Å3": {"Lu": 12.7, "O": 14.7, "Br": 32.7}}, "structure": {"cell": {"a": 3.989, "b": 11.442, "c": 11.357}, "sites": [["Lu", "4c", 0, 0.3821, 0.25], ["Lu", "8f", 0, 0.3127, 0.6035], ["O", "4c", 0, 0.5671, 0.25], ["O", "4c", 0, 0.8113, 0.25], ["O", "8f", 0, 0.2706, 0.0899], ["Br", "4a", 0, 0, 0]], "relaxed_in": "r²SCAN", "starting_structure": "a guess, made by putting other elements into another crystal's structure, and relaxing or resizing it with learned potentials"}, "ground_state": {"method": "r²SCAN", "program": "our DFT code", "energy_above_hull_meV_per_atom": 10, "magnetic_order": "none"}, "run_times": {"this_property": ["Our DFT code, r²SCAN single point with Bader charges (16 atoms, 180 k-points): 53 s on 4 vCPUs (Intel Xeon)."]}}